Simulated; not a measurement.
{"series": "Ordered monolayers: R = dodecyl; bare RuO₂(110); 2.55 molecules per nm²", "what_changes": "the head", "about": "These values are gathered from the members' own records, and the series may have further members that aren't given here. A pair of members is compared in the methods that have both. The methods disagree on it if two put it in opposite orders, each by more than any stated margin, and it's otherwise too close to tell if one is within that margin. Signs are counted likewise. A percentage is null where the mean size is within the margin. Agreement between methods doesn't show that they're right.", "quantities": [{"quantity": "the energy of the equation, per molecule, in eV", "methods_and_checks": ["Plane-wave PAW DFT in VASP 6.6.1, at 0 K with no vibrations. rev-vdW-DF2 relaxed the structures, and r²SCAN+rVV10, optB88-vdW and BEEF-vdW are single points on those. These calculations missed our marks against measured monolayers, as their changes of work function are off by 69 to 87%, mostly too negative, and their energies are unchecked. A second, harder search of 55 random layers found a packing over 0.1 eV lower for 3 of them, by up to 0.3 eV (16%). It moved their changes of work function, which depend strongly on the packing, by about 0.14 eV (12%) on average, and by up to 1.6 eV."], "members": [{"member": "R–COOH → RCOO* + H*", "note": "A run with spin in rev-vdW-DF2, on the relaxations' k-points, kept 1.2 μB a cell, which the values leave out.", "rev-vdW-DF2": -3.59, "r²SCAN+rVV10": -3.81, "optB88-vdW": -4.09, "BEEF-vdW": -3.07}, {"member": "R–NH₂ → RNH₂*", "note": "A run with spin in rev-vdW-DF2, on the relaxations' k-points, kept 1.3 μB a cell, which the values leave out.", "rev-vdW-DF2": -3.04, "r²SCAN+rVV10": -3.16, "optB88-vdW": -3.49, "BEEF-vdW": -2.36}, {"member": "R–OH → RO* + H*", "note": "A run with spin in rev-vdW-DF2, on the relaxations' k-points, kept 1.3 μB a cell, which the values leave out.", "rev-vdW-DF2": -2.76, "r²SCAN+rVV10": -2.94, "optB88-vdW": -3.23, "BEEF-vdW": -2.08}, {"member": "R–PO(OH)₂ → RPO₃H* + H*", "note": "A run with spin in rev-vdW-DF2, on the relaxations' k-points, kept 1.2 μB a cell, which the values leave out.", "rev-vdW-DF2": -4.44, "r²SCAN+rVV10": -4.73, "optB88-vdW": -4.97, "BEEF-vdW": -3.73}, {"member": "R–SH → RS* + H*", "note": "A run with spin in rev-vdW-DF2, on the relaxations' k-points, kept 1.3 μB a cell, which the values leave out.", "rev-vdW-DF2": -3.24, "r²SCAN+rVV10": -3.43, "optB88-vdW": -3.68, "BEEF-vdW": -2.53}, {"member": "R–SO₃H → RSO₃* + H*", "note": "A run with spin in rev-vdW-DF2, on the relaxations' k-points, kept 1.2 μB a cell, which the values leave out.", "rev-vdW-DF2": -3.96, "r²SCAN+rVV10": -4.29, "optB88-vdW": -4.49, "BEEF-vdW": -3.29}], "agreement": {"margin": 0.1, "all methods": {"on_each_member's_sign": {"agree": 6, "disagree": 0}, "on_each_pair's_order": {"agree": 15, "disagree": 0}}, "r²SCAN+rVV10 against rev-vdW-DF2": {"on_each_member's_sign": {"agree": 6, "disagree": 0}, "on_each_pair's_order": {"agree": 15, "disagree": 0}, "mean_difference": -0.222, "mean_absolute_difference_as_percent_of_the_mean_size": 6.3, "mean_absolute_difference_in_changes_between_members_as_percent_of_their_mean_size": 12.3}, "optB88-vdW against rev-vdW-DF2": {"on_each_member's_sign": {"agree": 6, "disagree": 0}, "on_each_pair's_order": {"agree": 15, "disagree": 0}, "mean_difference": -0.487, "mean_absolute_difference_as_percent_of_the_mean_size": 13.9, "mean_absolute_difference_in_changes_between_members_as_percent_of_their_mean_size": 6.3}, "BEEF-vdW against rev-vdW-DF2": {"on_each_member's_sign": {"agree": 6, "disagree": 0}, "on_each_pair's_order": {"agree": 15, "disagree": 0}, "mean_difference": 0.662, "mean_absolute_difference_as_percent_of_the_mean_size": 18.9, "mean_absolute_difference_in_changes_between_members_as_percent_of_their_mean_size": 9.3}}}, {"quantity": "the change of work function, in eV", "methods_and_checks": ["Plane-wave PAW DFT in VASP 6.6.1, at 0 K with no vibrations. rev-vdW-DF2 relaxed the structures, and r²SCAN+rVV10, optB88-vdW and BEEF-vdW are single points on those. These calculations missed our marks against measured monolayers, as their changes of work function are off by 69 to 87%, mostly too negative, and their energies are unchecked. A second, harder search of 55 random layers found a packing over 0.1 eV lower for 3 of them, by up to 0.3 eV (16%). It moved their changes of work function, which depend strongly on the packing, by about 0.14 eV (12%) on average, and by up to 1.6 eV."], "members": [{"member": "R–COOH → RCOO* + H*", "note": "A run with spin in rev-vdW-DF2, on the relaxations' k-points, kept 1.2 μB a cell, which the values leave out.", "rev-vdW-DF2": -0.96, "r²SCAN+rVV10": -0.88, "optB88-vdW": -0.93, "BEEF-vdW": -0.84}, {"member": "R–NH₂ → RNH₂*", "note": "A run with spin in rev-vdW-DF2, on the relaxations' k-points, kept 1.3 μB a cell, which the values leave out.", "rev-vdW-DF2": -1.81, "r²SCAN+rVV10": -1.77, "optB88-vdW": -1.8, "BEEF-vdW": -1.76}, {"member": "R–OH → RO* + H*", "note": "A run with spin in rev-vdW-DF2, on the relaxations' k-points, kept 1.3 μB a cell, which the values leave out.", "rev-vdW-DF2": -0.85, "r²SCAN+rVV10": -0.75, "optB88-vdW": -0.82, "BEEF-vdW": -0.74}, {"member": "R–PO(OH)₂ → RPO₃H* + H*", "note": "A run with spin in rev-vdW-DF2, on the relaxations' k-points, kept 1.2 μB a cell, which the values leave out.", "rev-vdW-DF2": -0.73, "r²SCAN+rVV10": -0.62, "optB88-vdW": -0.71, "BEEF-vdW": -0.62}, {"member": "R–SH → RS* + H*", "note": "A run with spin in rev-vdW-DF2, on the relaxations' k-points, kept 1.3 μB a cell, which the values leave out.", "rev-vdW-DF2": -0.85, "r²SCAN+rVV10": -0.78, "optB88-vdW": -0.84, "BEEF-vdW": -0.77}, {"member": "R–SO₃H → RSO₃* + H*", "note": "A run with spin in rev-vdW-DF2, on the relaxations' k-points, kept 1.2 μB a cell, which the values leave out.", "rev-vdW-DF2": -1.12, "r²SCAN+rVV10": -1.0, "optB88-vdW": -1.09, "BEEF-vdW": -0.98}], "agreement": {"margin": 0.3, "all methods": {"on_each_member's_sign": {"agree": 6, "disagree": 0}, "on_each_pair's_order": {"agree": 6, "disagree": 0, "too_close_to_tell": 9}}, "r²SCAN+rVV10 against rev-vdW-DF2": {"on_each_member's_sign": {"agree": 6, "disagree": 0}, "on_each_pair's_order": {"agree": 6, "disagree": 0, "too_close_to_tell": 9}, "mean_difference": 0.0867, "mean_absolute_difference_as_percent_of_the_mean_size": 8.2, "mean_absolute_difference_in_changes_between_members_as_percent_of_their_mean_size": 8.5}, "optB88-vdW against rev-vdW-DF2": {"on_each_member's_sign": {"agree": 6, "disagree": 0}, "on_each_pair's_order": {"agree": 6, "disagree": 0, "too_close_to_tell": 9}, "mean_difference": 0.0217, "mean_absolute_difference_as_percent_of_the_mean_size": 2.1, "mean_absolute_difference_in_changes_between_members_as_percent_of_their_mean_size": 2.7}, "BEEF-vdW against rev-vdW-DF2": {"on_each_member's_sign": {"agree": 6, "disagree": 0}, "on_each_pair's_order": {"agree": 6, "disagree": 0, "too_close_to_tell": 9}, "mean_difference": 0.102, "mean_absolute_difference_as_percent_of_the_mean_size": 9.7, "mean_absolute_difference_in_changes_between_members_as_percent_of_their_mean_size": 9.0}}}]}